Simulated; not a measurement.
{"material": "I-42d CuAlS₂(110) on P-4m2 InGaAs₂(100) [zincblende (110)]", "family": "junctions of semiconductors and insulators", "design": {"substrate": "InGaAs2", "film": "CuAlS2", "fit": 1}, "method": "One abrupt interface between two stoichiometric slabs in vacuum, at 0 K, with the film strained to the substrate. Indices are on the axes of each space group's standard setting. Each crystal was relaxed beforehand in r²SCAN+rVV10 in VASP. The learned potential PET-MAD ranked its faces and endings, and with D3 chose the arrangement, and but for magnetic metals and some other magnets set the film's thinning and inner displacements and each slab's far face, which DFT holds as they are. r²SCAN+rVV10 in our DFT code (PAW, 480 eV, dipole correction) relaxed up to 6 Å on each side of the interface, and the same atoms of each slab alone, for up to three pairs of endings. The values are those of the pair with the highest work of separation less the cost of its two cuts, which is the potential's less what the bare slabs gain in DFT. Band edges are those of the unstrained bulk crystals in HSE06, plus any spin–orbit shift from r²SCAN in VASP, lined up by the atoms' potentials in each slab's middle, and followed to the interface along any field there.", "check_against_measurements": {"summary": "The valence offsets were compared with published measurements on 103 pairs, whatever face was measured, and the conduction offsets on 40, many of them derived from measured gaps. They were 0.91 and 0.93 eV off (root mean square). Half of the valence offsets were within 0.38 eV, but 19 missed by over 1 eV, and the worst by 3.9 eV. Sorted afterwards, those with a face that is said to be made neutral by a partly filled plane, or with a warning of a field, did no better than predicting no change, and those with a gap of over 6 eV were about 1.2 eV off. The work and the dipole are unchecked. About a fifth of the library was added after this comparison: most of its magnets, ordered alloys and semimetals, every crystal of over 24 atoms, and those with Pr, Nd or a noble gas.", "properties": {"valence offset": {"bar": "missed, with a mean error in a change of 0.92 eV, against a bar of 0.35 and 1.76 for predicting no change", "least_change_taken_as_resolved": "0.95 eV"}, "conduction offset": {"bar": "missed, with a mean error in a change of 0.70 eV, against a bar of 0.35 and 1.42 for predicting no change", "least_change_taken_as_resolved": "0.95 eV"}}}, "known_limit": "Our DFT code often warns that a k-mesh, which is shifted off Γ, lacks the crystal's symmetry. For 107 bulk crystals with that warning, the HSE06 gaps were within 0.1 eV of VASP's. Its effect on the slabs is untested.", "warnings": ["Under this face, InGaAs₂'s ordered cell has planes with unlike shares of In and Ga, where a random alloy's are alike. So its bare levels and the values belong to this ordering and ending, and needn't be the alloy's.", "InGaAs₂ is a small ordered cell, which stands for a crystal whose mixed atoms are usually disordered. Its gap and band edges may differ from a random one's by a few tenths of an eV.", "Nothing tests how far the two crystals would react in time, or whether this interface could be grown. Other faces, endings or oxygen contents can give very different values."], "substrate": {"formula": "InGaAs2", "space_group": "P-4m2", "lattice_lengths_A": [4.129, 4.129, 5.929], "face": "(100)", "cells_in_the_ending": 1, "outer_planes_before_relaxing": "InAs, GaAs at 2.1 Å", "on_the_relaxed_bare_face": "each element's outermost atom lies at a depth of 0.0 Å for As, 0.6 Å for In and 2.2 Å for Ga", "hse06_gap_eV": 0.56, "r2scan_rvv10_gap_without_spin_orbit_coupling_eV": 0.33, "spin_orbit_coupling_included": true, "bare_ionisation_energy_eV": 4.94, "bare_electron_affinity_eV": 4.38}, "film": {"formula": "CuAlS2", "space_group": "I-42d", "lattice_lengths_A": [5.277, 5.277, 10.446], "face": "(110)", "cells_in_the_ending": 1, "outer_planes_before_relaxing": "CuAlS₂, CuAlS₂ at 1.9 Å", "on_the_relaxed_bare_face": "each element's outermost atom lies at a depth of 0.0 Å for S, 0.9 Å for Al and 1.0 Å for Cu", "note": "The lattice lengths are the unstrained crystal's, and the bare levels the strained film's.", "hse06_gap_eV": 3.14, "r2scan_rvv10_gap_without_spin_orbit_coupling_eV": 2.24, "spin_orbit_coupling_included": true, "bare_ionisation_energy_eV": 6.35, "bare_electron_affinity_eV": 3.22}, "fit": "2 cells of CuAlS₂(110) on 3 of InGaAs₂(100), with [1-10] along [011], in 73.4 Å² and 152 atoms; the film is strained by −2.2% and −3.7% in the plane and +2.6% along its normal", "values": {"valence_offset_eV": -1.02, "conduction_offset_eV": 1.56, "work_of_separation_J_per_m2": 0.46, "shortest_distance_across_A": 2.34, "interface_dipole_eV": 0.39, "alignment": "straddling (type I), with the lower conduction edge in InGaAs₂ and the higher valence edge in InGaAs₂"}, "standard_errors": {}, "definitions": {"valence_offset_eV": "The film's valence edge less the substrate's.", "conduction_offset_eV": "The film's conduction edge less the substrate's.", "work_of_separation_J_per_m2": "The energy to part the interface into two relaxed slabs, with the film still strained.", "shortest_distance_across_A": "The shortest distance between an atom of the substrate and one of the film.", "interface_dipole_eV": "How far joining raises the film's levels against the substrate's, from where a common vacuum level puts them."}, "search": ["the learned potential PET-MAD, with D3's dispersion, relaxed 32 placings of 2 pairs of endings, and has a work of separation of 0.44 J/m² for this one", "InGaAs₂ ends, before relaxing and in one cell of its face, in InAs, GaAs at 2.1 Å", "CuAlS₂ ends, before relaxing and in one cell of its face, in CuAlS₂, CuAlS₂ at 1.9 Å", "InGaAs₂'s indices are on its ordered cell's axes, and its (100) is the (110) face of its parent zincblende"], "other_endings": ["in the same DFT with InGaAs₂ ending in GaAs, InAs at 2.1 Å, which ranks 0.06 J/m² behind: valence offset −1.02 eV, conduction offset +1.56 eV, dipole +0.15 eV and work of separation 0.40 J/m², with a bare ionisation energy of 5.18 eV for InGaAs₂ and S–As nearest across (its joined cell's furthest atom, of Ga, moved 0.63 Å)"], "bonding": "shortest distance across 2.34 Å (S–As, the film's atom first); contacts within 1.17 times their covalent radii and 0.7 Å of both atoms' shortest: S–As 1.4 per nm² at 2.34 Å, Al–As 2.7 per nm² at 2.46 Å, Cu–In 2.7 per nm² at 2.58–2.83 Å, S–In 2.7 per nm² at 2.65–2.78 Å", "structure": {"cell_A": [[4.129, 5.929, 0.0], [-8.257, 5.929, 0.0], [0.0, 0.0, 56.0]], "symbols": "Ga As In As Ga As In As Ga As In As Ga As In As Ga As In As Ga As In As Ga As In As Ga As In As Ga As In As Ga As In As Ga As In As Ga As In As Ga As In As Ga As In As Ga As In As Ga As In As Ga As In As Ga As In As S Cu Al S S Cu Al S S Cu Al S S Cu Al S S Cu Al S S Cu Al S S Cu Al S S Cu Al S S Cu Al S S Cu Al S S Cu Al S S Cu Al S S Cu Al S S Cu Al S S Cu Al S S Cu Al S S Cu Al S S Cu Al S S Cu Al S S Cu Al S", "substrate_atoms": 72, "positions_from_the_learned_potential_A": [[-2.07, 8.5, 7.37], [-4.13, 7.4, 6.6], [-4.13, 5.96, 8.84], [-2.07, 10.27, 9.03], [-2.06, 8.87, 11.07], [-4.13, 7.49, 11.01], [-4.13, 5.93, 13.11], [-2.06, 10.26, 13.11], [-2.06, 8.89, 15.17], [-4.13, 7.53, 15.17], [-4.13, 5.93, 17.24], [-2.06, 10.26, 17.24], [-2.06, 8.89, 19.3], [-4.13, 7.53, 19.3], [-4.13, 5.93, 21.37], [-2.06, 10.26, 21.37], [-2.06, 8.89, 23.43], [-4.13, 7.53, 23.43], [-4.15, 5.94, 25.52], [-2.1, 10.27, 25.46], [-2.16, 8.86, 27.45], [-4.11, 7.37, 27.73], [-4.07, 5.41, 29.65], [-2.32, 10.27, 29.48], [-6.2, 8.5, 7.37], [-0.0, 1.47, 6.6], [0.0, 0.03, 8.84], [2.06, 4.35, 9.03], [-6.19, 8.87, 11.07], [0.0, 1.56, 11.01], [0.0, 0.0, 13.11], [2.06, 4.33, 13.11], [2.06, 2.96, 15.17], [0.0, 1.6, 15.17], [0.0, 0.0, 17.24], [2.06, 4.33, 17.24], [2.06, 2.96, 19.3], [0.0, 1.6, 19.3], [0.0, 0.0, 21.37], [2.06, 4.33, 21.37], [2.06, 2.96, 23.43], [0.0, 1.6, 23.43], [4.1, 5.91, 25.46], [2.06, 4.3, 25.52], [-6.12, 8.75, 27.53], [-0.02, 1.65, 27.47], [3.94, 5.92, 29.4], [1.77, 4.53, 29.24], [-2.07, 2.57, 7.37], [-0.0, 7.4, 6.6], [0.0, 5.96, 8.84], [-2.07, 4.35, 9.03], [-2.06, 2.94, 11.07], [0.0, 7.49, 11.01], [-0.0, 5.93, 13.11], [-2.06, 4.33, 13.11], [-2.06, 2.96, 15.17], [0.0, 7.53, 15.17], [-0.0, 5.93, 17.24], [-2.06, 4.33, 17.24], [-2.06, 2.96, 19.3], [0.0, 7.53, 19.3], [-0.0, 5.93, 21.37], [-2.06, 4.33, 21.37], [-2.06, 2.96, 23.43], [0.0, 7.53, 23.43], [0.03, 5.98, 25.56], [-2.05, 4.41, 25.43], [-2.02, 3.08, 27.46], [0.0, 7.7, 27.56], [0.02, 6.6, 29.95], [-1.68, 4.46, 29.46], [-5.65, 7.11, 49.4], [-3.44, 3.11, 48.39], [-1.14, 6.21, 48.45], [-1.5, 4.11, 48.99], [-0.61, 1.13, 47.08], [-4.96, 6.51, 47.31], [-0.6, 3.36, 47.1], [1.47, 4.21, 46.99], [-1.57, 4.11, 45.19], [-1.65, 6.37, 45.16], [-3.69, 3.43, 45.16], [-5.7, 7.12, 45.17], [1.52, 4.15, 43.28], [-0.63, 3.42, 43.25], [-4.73, 6.38, 43.26], [-0.56, 1.16, 43.23], [-5.72, 7.09, 41.37], [-3.72, 3.42, 41.34], [-1.63, 6.38, 41.34], [-1.58, 4.15, 41.32], [-0.55, 1.19, 39.45], [-4.76, 6.39, 39.43], [-0.6, 3.42, 39.43], [1.51, 4.13, 39.4], [-1.59, 4.12, 37.54], [-1.66, 6.39, 37.51], [-3.7, 3.42, 37.51], [-5.71, 7.12, 37.49], [1.55, 4.13, 35.59], [-0.6, 3.39, 35.64], [-4.74, 6.41, 35.61], [-0.54, 1.14, 35.56], [-5.79, 7.22, 33.76], [-3.46, 3.43, 34.01], [-1.62, 6.36, 33.67], [-1.37, 4.14, 33.61], [-0.7, 1.12, 31.75], [1.37, 6.05, 32.08], [-0.79, 3.43, 31.51], [1.46, 3.85, 31.48], [0.55, 7.11, 49.4], [-5.5, 9.04, 48.39], [-7.33, 6.21, 48.45], [-3.56, 10.03, 48.99], [-2.68, 7.06, 47.08], [1.23, 6.51, 47.31], [-2.66, 9.29, 47.1], [-4.72, 4.21, 46.99], [-3.64, 10.04, 45.19], [-7.84, 6.37, 45.16], [-5.75, 9.36, 45.16], [0.49, 7.12, 45.17], [-4.68, 4.15, 43.28], [-2.69, 9.35, 43.25], [1.46, 6.38, 43.26], [-2.62, 7.09, 43.23], [0.48, 7.09, 41.37], [-5.79, 9.35, 41.34], [-7.83, 6.38, 41.34], [-3.65, 10.08, 41.32], [-2.61, 7.12, 39.45], [1.44, 6.39, 39.43], [-2.66, 9.35, 39.43], [-4.69, 4.13, 39.4], [-3.65, 10.05, 37.54], [-7.85, 6.39, 37.51], [-5.76, 9.35, 37.51], [0.48, 7.12, 37.49], [-4.73, 4.17, 35.68], [-2.75, 9.36, 35.53], [1.48, 6.35, 35.65], [-2.62, 7.09, 35.57], [0.49, 7.1, 33.81], [2.47, 3.6, 33.54], [-7.86, 6.38, 33.63], [-3.61, 10.09, 33.53], [-2.6, 7.16, 31.8], [-4.48, 6.11, 32.39], [-2.33, 9.39, 31.76], [-4.35, 3.96, 32.02]], "relaxed_positions_A": [[-2.07, 8.5, 7.37], [-4.13, 7.4, 6.6], [-4.13, 5.96, 8.84], [-2.07, 10.27, 9.03], [-2.06, 8.87, 11.07], [-4.13, 7.49, 11.01], [-4.13, 5.93, 13.11], [-2.06, 10.26, 13.11], [-2.06, 8.89, 15.17], [-4.13, 7.53, 15.17], [-4.13, 5.93, 17.24], [-2.06, 10.26, 17.24], [-2.06, 8.89, 19.3], [-4.13, 7.53, 19.3], [-4.13, 5.93, 21.37], [-2.06, 10.26, 21.37], [-2.06, 8.89, 23.43], [-4.13, 7.53, 23.43], [-4.16, 5.93, 25.52], [-2.11, 10.26, 25.45], [-2.18, 8.83, 27.44], [-4.13, 7.35, 27.74], [-4.06, 5.4, 29.67], [-2.32, 10.25, 29.46], [-6.2, 8.5, 7.37], [-0.0, 1.47, 6.6], [0.0, 0.03, 8.84], [2.06, 4.35, 9.03], [-6.19, 8.87, 11.07], [0.0, 1.56, 11.01], [0.0, 0.0, 13.11], [2.06, 4.33, 13.11], [2.06, 2.96, 15.17], [0.0, 1.6, 15.17], [0.0, 0.0, 17.24], [2.06, 4.33, 17.24], [2.06, 2.96, 19.3], [0.0, 1.6, 19.3], [0.0, 0.0, 21.37], [2.06, 4.33, 21.37], [2.06, 2.96, 23.43], [0.0, 1.6, 23.43], [4.09, 5.91, 25.46], [2.04, 4.3, 25.52], [-6.12, 8.78, 27.54], [-0.02, 1.67, 27.46], [3.96, 5.95, 29.41], [1.77, 4.58, 29.23], [-2.07, 2.57, 7.37], [-0.0, 7.4, 6.6], [0.0, 5.96, 8.84], [-2.07, 4.35, 9.03], [-2.06, 2.94, 11.07], [0.0, 7.49, 11.01], [0.0, 5.93, 13.11], [-2.06, 4.33, 13.11], [-2.06, 2.96, 15.17], [0.0, 7.53, 15.17], [0.0, 5.93, 17.24], [-2.06, 4.33, 17.24], [-2.06, 2.96, 19.3], [0.0, 7.53, 19.3], [0.0, 5.93, 21.37], [-2.06, 4.33, 21.37], [-2.06, 2.96, 23.43], [0.0, 7.53, 23.43], [0.02, 5.99, 25.57], [-2.05, 4.4, 25.42], [-2.05, 3.07, 27.47], [-0.02, 7.68, 27.58], [0.01, 6.66, 30.03], [-1.67, 4.45, 29.46], [-5.62, 7.12, 49.43], [-3.42, 3.12, 48.42], [-1.12, 6.22, 48.48], [-1.48, 4.11, 49.02], [-0.59, 1.14, 47.11], [-4.94, 6.51, 47.34], [-0.57, 3.37, 47.12], [1.5, 4.22, 47.02], [-1.55, 4.12, 45.21], [-1.63, 6.38, 45.19], [-3.66, 3.44, 45.18], [-5.68, 7.13, 45.2], [1.54, 4.16, 43.31], [-0.6, 3.43, 43.28], [-4.71, 6.39, 43.29], [-0.53, 1.17, 43.26], [-5.7, 7.09, 41.4], [-3.7, 3.43, 41.37], [-1.61, 6.39, 41.36], [-1.56, 4.16, 41.35], [-0.53, 1.19, 39.48], [-4.73, 6.4, 39.45], [-0.58, 3.42, 39.46], [1.53, 4.13, 39.43], [-1.57, 4.13, 37.57], [-1.64, 6.39, 37.54], [-3.67, 3.42, 37.54], [-5.69, 7.12, 37.52], [1.56, 4.13, 35.63], [-0.59, 3.4, 35.64], [-4.73, 6.41, 35.62], [-0.53, 1.14, 35.58], [-5.78, 7.24, 33.78], [-3.47, 3.42, 33.99], [-1.59, 6.36, 33.67], [-1.35, 4.13, 33.59], [-0.69, 1.13, 31.75], [1.4, 5.98, 32.09], [-0.73, 3.43, 31.5], [1.54, 3.78, 31.42], [0.57, 7.12, 49.43], [-5.48, 9.05, 48.42], [-7.31, 6.22, 48.48], [-3.54, 10.04, 49.02], [-2.65, 7.06, 47.11], [1.26, 6.51, 47.34], [-2.64, 9.3, 47.12], [-4.7, 4.22, 47.02], [-3.61, 10.04, 45.21], [-7.82, 6.38, 45.19], [-5.73, 9.37, 45.18], [0.52, 7.13, 45.2], [-4.65, 4.16, 43.31], [-2.67, 9.36, 43.28], [1.49, 6.39, 43.29], [-2.6, 7.1, 43.26], [0.5, 7.09, 41.4], [-5.77, 9.36, 41.37], [-7.8, 6.39, 41.36], [-3.62, 10.09, 41.35], [-2.59, 7.12, 39.48], [1.46, 6.4, 39.45], [-2.64, 9.35, 39.46], [-4.66, 4.13, 39.43], [-3.63, 10.06, 37.57], [-7.83, 6.39, 37.54], [-5.74, 9.35, 37.54], [0.51, 7.12, 37.52], [-4.7, 4.18, 35.7], [-2.72, 9.36, 35.55], [1.5, 6.35, 35.67], [-2.6, 7.08, 35.57], [0.52, 7.1, 33.83], [2.48, 3.62, 33.55], [-7.85, 6.39, 33.64], [-3.6, 10.1, 33.55], [-2.61, 7.16, 31.8], [-4.5, 6.11, 32.38], [-2.36, 9.4, 31.76], [-4.38, 3.96, 32.03]], "largest_force_eV_per_A": 0.019}, "run_times": ["structure search with the learned potential PET-MAD and D3 (152 atoms): 375 s on 16 vCPUs (AMD EPYC).", "r²SCAN+rVV10 potentials and edges of a bulk crystal in our DFT code, 2 runs (4 to 8 atoms): 6 s each on 16 vCPUs (AMD EPYC).", "HSE06 band edges of a bulk crystal in our DFT code, 2 runs (4 to 8 atoms): 7 to 15 s each on 16 vCPUs (AMD EPYC).", "r²SCAN+rVV10 relaxation of a slab in our DFT code, 5 runs (72 to 152 atoms): 57 to 414 s each on 16 vCPUs (AMD EPYC).", "r²SCAN+rVV10 single point of a slab in our DFT code, 5 runs (72 to 152 atoms): 50 to 287 s each on 16 vCPUs (AMD EPYC)."]}